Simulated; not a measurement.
{"property": "how strain changes a point defect's energies", "host": "germanium", "formula": "Ge", "defect": "Co on a site of Ge", "symbol": "Co_Ge", "method": "Plane-wave PAW DFT, in a supercell of 256 sites with one k-point away from Γ, Gaussian smearing of 0.01 eV and no symmetry, at 0 K and without vibrations, dispersion or spin–orbit coupling. Each charge starts from its own lowest site, structure and spin, which a search of many sites, rebonded shapes and random moves had found in r²SCAN and HSE06, without strain. HSE06 relaxed the atoms to 0.005 eV/Å without strain, and to 0.01 at each strain of the series. DD-r²SCAN, r²SCAN and HSEsol each moved the atoms again, without strain. Each method has its own lattice and elastic constants, and its cutoff's middle is 390 eV in HSE06, 570 eV in DD-r²SCAN, 570 eV in r²SCAN and 570 eV in HSEsol. DD-r²SCAN is a dielectric-dependent global hybrid on r²SCAN, whose 5.8% of exact exchange is the inverse of r²SCAN's optical permittivity. Each relaxed cell was searched for lower electronic states, with an open shell's net spin held. A strained one starts from the unstrained structure and magnetic order, so another form may come lower under strain. Dipoles come from the stress less the perfect supercell's, averaged over the defect's own symmetry. Charged formation energies have Kumagai and Oba's correction, with r²SCAN's static permittivity and its slope in the strain. Their dipoles take the band edge's own slope, in place of the program's estimated offset.", "known_error": "Against measurements, and as a share of their mean size, HSE06 missed the volumes of 12 dopants in Si, Ge, GaAs and diamond by 20% on average, the pressure shifts of 16 levels in Si, Ge, GaAs and InP by 19%, and the traceless dipoles of 6 defects in Si and diamond by 26%, with every clear sign right. Most of those levels' shifts are largely the band's own. No other host was checked, and so no oxide or nitride.", "definitions": "Strain and stress are positive in tension. The conventional cell's a lies along x and its b in the plane of x and y, and tensors are listed as xx, yy, zz, yz, xz and xy. The elastic dipole is minus the formation energy's slope in the strain, with the atoms' chemical potentials fixed. The relaxation volume is that energy's slope in the pressure, where 1 Å³ is 6.24 meV/GPa. It's the crystal's change of volume at a fixed number of sites. An atom's listed neighbours are only its nearest, and may leave out bonds that are over about a tenth longer. A charged defect's values depend on where its electrons go, and have the Fermi level tied to the valence band's top unless they name the conduction band. Where a strain splits either edge, dipoles and slopes take its mean, while the series takes the highest valence state and the lowest conduction one. Germanium's gap and conduction edge are taken at L, as in the real crystal, though a method can put Γ lower. Under biaxial strain the crystal is a film on the named plane with a free face, and under uniaxial stress a bar along the named direction with free sides, both by linear elasticity. Planes or directions that are alike in HSE06 are listed apart where another method tells them apart. They may be alike only by chance. Otherwise that method's state has less symmetry, or a slight distortion was averaged away in HSE06, and then which of them is singled out is arbitrary. Slopes are for the printed orientation under each equivalent plane or direction. The series takes at each sign the one that lowers the energy most, as if the defect could turn. Each charge is oriented and turned by itself, so the difference of two charges' printed slopes needn't be a level's.", "notes": ["In this host relaxation volumes, and the slopes that follow from them, depend on the supercell's size. In r²SCAN a larger supercell changed 9 of 13 tested states' relaxation volumes in this host by 12 to 36%.", "r²SCAN has no value for the charge 0, since its spin was shared out differently.", "In DD-r²SCAN and HSEsol the dipole of the charge 0 has other axes than in HSE06, so that state has turned or taken another distortion.", "At a biaxial strain of -1% in HSE06, the charge 0 may have changed its form, as its energy is 32 meV lower than the stresses account for.", "In DD-r²SCAN, r²SCAN and HSEsol the dipole of the charge -1 has other axes than in HSE06, so that state has turned or taken another distortion.", "At a biaxial strain of -1% in HSE06, the charge -1 may have changed its form, as its energy is 20 meV lower than the stresses account for.", "At a biaxial strain of +1% in HSE06, the charge -1 may have changed its form, as its energy is 26 meV lower than the stresses account for.", "At a uniaxial strain of -1% in HSE06, the charge -1 may have changed its form, as its energy is 16 meV lower than the stresses account for."], "host_crystal": {"space_group": "Fd-3m", "a_b_c_Å": {"HSE06": [5.686, 5.686, 5.686], "DD-r²SCAN": [5.667, 5.667, 5.667], "r²SCAN": [5.676, 5.676, 5.676], "HSEsol": [5.635, 5.635, 5.635]}, "volume_per_atom_Å3": {"HSE06": 22.98, "DD-r²SCAN": 22.75, "r²SCAN": 22.86, "HSEsol": 22.37}, "bulk_modulus_GPa": {"HSE06": 72, "DD-r²SCAN": 74, "r²SCAN": 72, "HSEsol": 78}, "elastic_constants_in_HSE06_GPa": {"C11": 128, "C12": 44, "C44": 68}, "band_gap_eV": {"HSE06": 0.74, "DD-r²SCAN": 0.67, "r²SCAN": 0.43, "HSEsol": 0.77}, "gap_under_pressure_meV_per_GPa": {"HSE06": 50.6, "DD-r²SCAN": 48.4, "r²SCAN": 46.5, "HSEsol": 48.9}, "dipole_to_add_per_unit_charge_for_the_conduction_band_in_HSE06_eV": [3.7, 3.7, 3.7, 0.0, 0.0, 0.0]}, "states": [{"charge": 0, "net_spin_μB": 1, "structure_in_HSE06": {"point_group_within_0.04_Å": "m", "in_words": "One Co has 4 Ge at 2.37 to 2.41 Å, and lies on a site of Ge, which in the perfect crystal has 4 neighbours at a mean 2.46 Å. The largest moments, in μB, are 2.11 on Co, -0.12 on Ge, -0.11 on Ge and -0.11 on Ge.", "nearest_atoms_Å": ["Co 0.00 0.00 0.00", "Ge -1.38 -1.36 1.36", "Ge 1.42 -1.33 -1.41", "Ge 1.42 1.41 1.33", "Ge -1.35 1.41 -1.41"]}, "Bader_charges_and_volumes_in_HSE06": "Co +0.24 e and 17.4 Å³", "elastic_dipole_eV": {"HSE06": [-0.4, -1.2, -1.2, -2.2, -2.6, 2.6], "DD-r²SCAN": [1.7, -4.7, -4.7, 0.0, 0.0, 0.0], "HSEsol": [2.6, -4.3, -4.3, 0.0, 0.0, 0.0]}, "relaxation_volume_Å3": {"HSE06": -2.2, "DD-r²SCAN": -5.6, "HSEsol": -4.0}, "slopes_of_the_formation_energy": {"meV_per_%_of_biaxial_strain": {"(0 0 1), (0 1 0)": {"HSE06": 8, "DD-r²SCAN": -2, "HSEsol": -15}, "(1 0 0)": {"HSE06": 22, "DD-r²SCAN": 106, "HSEsol": 104}}, "meV_per_%_of_strain_under_uniaxial_stress": {"[1 1 0], [1 0 -1]": {"HSE06": -23, "DD-r²SCAN": -1, "HSEsol": -7}, "[1 -1 0], [1 0 1]": {"HSE06": 31, "DD-r²SCAN": -1, "HSEsol": -7}, "[0 1 1]": {"HSE06": 34, "DD-r²SCAN": 52, "HSEsol": 51}, "[0 1 -1]": {"HSE06": -12, "DD-r²SCAN": 52, "HSEsol": 51}}}}, {"charge": -1, "net_spin_μB": 2, "structure_in_HSE06": {"point_group_within_0.04_Å": "3m", "in_words": "One Co has 4 Ge at 2.37 to 2.42 Å, and lies on a site of Ge, which in the perfect crystal has 4 neighbours at a mean 2.46 Å. The largest moments, in μB, are 2.24 on Co and -0.14 on Ge.", "nearest_atoms_Å": ["Co 0.00 0.00 0.00", "Ge 1.42 -1.35 -1.34", "Ge -1.34 1.43 -1.34", "Ge -1.35 -1.35 1.42", "Ge 1.40 1.40 1.39"]}, "Bader_charges_and_volumes_in_HSE06": "Co +0.28 e and 17.1 Å³", "elastic_dipole_eV": {"HSE06": [-0.5, -0.5, -0.5, -2.5, -2.5, -2.5], "DD-r²SCAN": [0.0, 0.0, -6.0, 0.0, 0.0, 0.0], "r²SCAN": [-0.7, -0.7, -6.5, 0.0, 0.0, 0.0], "HSEsol": [0.7, 0.7, -5.7, 0.0, 0.0, 0.0]}, "relaxation_volume_Å3": {"HSE06": -1.2, "DD-r²SCAN": -4.3, "r²SCAN": -5.8, "HSEsol": -3.0}, "relaxation_volume_with_the_Fermi_level_at_the_conduction_band_Å3": {"HSE06": -9.3, "DD-r²SCAN": -12.1, "r²SCAN": -13.3, "HSEsol": -10.8}, "slopes_of_the_formation_energy": {"meV_per_%_of_biaxial_strain": {"(0 0 1)": {"HSE06": 7, "DD-r²SCAN": -42, "r²SCAN": -32, "HSEsol": -55}, "(0 1 0), (1 0 0)": {"HSE06": 7, "DD-r²SCAN": 60, "r²SCAN": 67, "HSEsol": 55}}, "meV_per_%_of_strain_under_uniaxial_stress": {"[1 1 0]": {"HSE06": 29, "DD-r²SCAN": -21, "r²SCAN": -16, "HSEsol": -27}, "[1 -1 0]": {"HSE06": -22, "DD-r²SCAN": -21, "r²SCAN": -16, "HSEsol": -27}, "[1 0 -1], [0 1 -1]": {"HSE06": -22, "DD-r²SCAN": 29, "r²SCAN": 33, "HSEsol": 27}, "[0 1 1], [1 0 1]": {"HSE06": 29, "DD-r²SCAN": 29, "r²SCAN": 33, "HSEsol": 27}}}}, {"charge": -2, "net_spin_μB": 3, "structure_in_HSE06": {"point_group_within_0.04_Å": "-43m", "in_words": "One Co has 4 Ge at 2.37 Å, and lies on a site of Ge, which in the perfect crystal has 4 neighbours at a mean 2.46 Å. The largest moments, in μB, are 2.39 on Co.", "nearest_atoms_Å": ["Co 0.00 0.00 0.00", "Ge -1.37 -1.37 1.37", "Ge 1.37 1.37 1.37", "Ge 1.37 -1.37 -1.37", "Ge -1.37 1.37 -1.37"]}, "Bader_charges_and_volumes_in_HSE06": "Co +0.32 e and 16.7 Å³", "elastic_dipole_eV": {"HSE06": [0.5, 0.5, 0.5, 0.0, 0.0, 0.0], "DD-r²SCAN": [-0.6, -0.6, -0.6, 0.0, 0.0, 0.0], "r²SCAN": [-1.2, -1.2, -1.2, 0.0, 0.0, 0.0], "HSEsol": [-0.1, -0.1, -0.1, 0.0, 0.0, 0.0]}, "relaxation_volume_Å3": {"HSE06": 1.2, "DD-r²SCAN": -1.3, "r²SCAN": -2.6, "HSEsol": -0.1}, "relaxation_volume_with_the_Fermi_level_at_the_conduction_band_Å3": {"HSE06": -15.0, "DD-r²SCAN": -16.8, "r²SCAN": -17.5, "HSEsol": -15.8}, "slopes_of_the_formation_energy": {"meV_per_%_of_biaxial_strain": {"(0 0 1), (0 1 0), (1 0 0)": {"HSE06": -7, "DD-r²SCAN": 8, "r²SCAN": 15, "HSEsol": 1}}, "meV_per_%_of_strain_under_uniaxial_stress": {"[1 1 0], [1 -1 0], [1 0 -1], [0 1 1], [1 0 1], [0 1 -1]": {"HSE06": -3, "DD-r²SCAN": 4, "r²SCAN": 7, "HSEsol": 0}}}}], "levels": [{"transition": "(0/-1)", "above_the_valence_band_eV": {"HSE06": 0.1, "DD-r²SCAN": 0.14, "HSEsol": 0.11}, "growth_of_its_distance_from_the_valence_band_meV_per_GPa": {"HSE06": 6, "DD-r²SCAN": 8, "HSEsol": 7}, "growth_of_its_distance_from_the_conduction_band_meV_per_GPa": {"HSE06": 45, "DD-r²SCAN": 40, "HSEsol": 42}}, {"transition": "(-1/-2)", "above_the_valence_band_eV": {"HSE06": 0.28, "DD-r²SCAN": 0.32, "r²SCAN": 0.28, "HSEsol": 0.29}, "growth_of_its_distance_from_the_valence_band_meV_per_GPa": {"HSE06": 15, "DD-r²SCAN": 19, "r²SCAN": 20, "HSEsol": 18}, "growth_of_its_distance_from_the_conduction_band_meV_per_GPa": {"HSE06": 36, "DD-r²SCAN": 29, "r²SCAN": 27, "HSEsol": 31}}], "agreement_of_the_methods": "Each of the defect's volumes and slopes has 3 to 4 methods. Of the 22 that aren't close to zero, they differ on the sign of 8 (the biaxial slope for the charge 0 on (0 0 1), the uniaxial slope for the charge 0 on [1 -1 0], the uniaxial slope for the charge 0 on [0 1 -1] and the biaxial slope for the charge -1 on (0 0 1), among others), and their range is a median 79% of the largest size. They agree on the order of the charges' volumes.", "series_in_HSE06": {"hydrostatic_pressure": {"volume_change_%": [-1.5, 0.0, 1.5], "pressure_GPa": [1.13, 0.0, -1.04], "band_gap_eV": [0.796, 0.74, 0.686], "charge_0": {"change_in_formation_energy_meV": [-17, 0, 13], "mean_distance_from_Co_to_its_4_nearest_Ge_Å": [2.38, 2.396, 2.412]}, "charge_-1": {"change_in_formation_energy_meV": [-10, 0, 6], "mean_distance_from_Co_to_its_4_nearest_Ge_Å": [2.371, 2.386, 2.401]}, "charge_-2": {"change_in_formation_energy_meV": [6, 0, -10], "mean_distance_from_Co_to_its_4_nearest_Ge_Å": [2.359, 2.373, 2.388]}, "(0/-1)_above_the_valence_band_eV": [0.109, 0.102, 0.095], "(-1/-2)_above_the_valence_band_eV": [0.293, 0.277, 0.261]}, "biaxial_strain_on_(0 0 1)_unless_another_is_named": {"strain_%": [-2.0, -1.0, 0.0, 1.0, 2.0], "stress_GPa": [-3.05, -1.47, 0.0, 1.36, 2.62], "volume_change_per_unit_strain": 1.3, "band_gap_eV": [0.715, 0.735, 0.74, 0.598, 0.45], "rise_of_the_valence_top_beyond_its_mean_slope_meV": [101, 48, 0, 91, 179], "what_spin–orbit_coupling_would_add_to_that_rise_meV": [1, 0, 0, -35, -54], "charge_0": {"plane": ["(1 0 0)", "(1 0 0)", null, "(0 0 1)", "(0 0 1)"], "change_in_formation_energy_meV": [-239, -103, 0, -28, -72], "mean_distance_from_Co_to_its_4_nearest_Ge_Å": [2.362, 2.378, 2.396, 2.409, 2.421]}, "charge_-1": {"change_in_formation_energy_meV": [-230, -102, 0, -146, -296], "mean_distance_from_Co_to_its_4_nearest_Ge_Å": [2.357, 2.371, 2.386, 2.394, 2.406]}, "charge_-2": {"change_in_formation_energy_meV": [-211, -95, 0, -193, -388], "mean_distance_from_Co_to_its_4_nearest_Ge_Å": [2.351, 2.362, 2.373, 2.385, 2.398]}, "(0/-1)_above_the_valence_band_eV": [0.111, 0.103, 0.102, -0.016, -0.123], "notes": ["At +1% and +2%, (0/-1) lies in the valence band, so the charge 0 isn't stable in the gap there, though the supercell holds it."], "(-1/-2)_above_the_valence_band_eV": [0.296, 0.284, 0.277, 0.23, 0.185]}, "uniaxial_stress_along_[1 1 0]_unless_another_is_named": {"strain_%": [-1.0, 0.0, 1.0], "stress_GPa": [-1.42, 0.0, 1.35], "volume_change_per_unit_strain": 0.64, "band_gap_eV": [0.639, 0.74, 0.616], "rise_of_the_valence_top_beyond_its_mean_slope_meV": [68, 0, 44], "what_spin–orbit_coupling_would_add_to_that_rise_meV": [-27, 0, -12], "charge_0": {"direction": ["[0 1 1]", null, "[1 1 0]"], "change_in_formation_energy_meV": [-49, 0, -47], "mean_distance_from_Co_to_its_4_nearest_Ge_Å": [2.386, 2.396, 2.402]}, "charge_-1": {"direction": ["[1 1 0]", null, "[1 -1 0]"], "change_in_formation_energy_meV": [-136, 0, -69], "mean_distance_from_Co_to_its_4_nearest_Ge_Å": [2.377, 2.386, 2.39]}, "charge_-2": {"change_in_formation_energy_meV": [-136, 0, -93], "mean_distance_from_Co_to_its_4_nearest_Ge_Å": [2.368, 2.373, 2.379]}, "(0/-1)_above_the_valence_band_eV": [0.015, 0.102, 0.08], "(-1/-2)_above_the_valence_band_eV": [0.277, 0.277, 0.253]}}, "run_times": ["HSE06 relaxation and search for lower states of the perfect supercell, in the DFT code (256 atoms): 84 s on one H200.", "HSE06 relaxation and search for lower states, in the DFT code, 5 runs (256 atoms): 106 to 273 s each on one H200.", "HSE06 relaxations and searches for lower states under strain of the perfect supercell, in the DFT code, 6 runs (256 atoms): 146 to 285 s each on one H200.", "HSE06 relaxations and searches for lower states under strain, in the DFT code, 3 runs (256 atoms): 735 to 1,037 s each on one H200.", "DD-r²SCAN relaxation and search for lower states of the perfect supercell, in the DFT code (256 atoms): 132 s on one H200.", "DD-r²SCAN relaxation and search for lower states, in the DFT code, 3 runs (256 atoms): 176 to 344 s each on one H200.", "r²SCAN relaxation and search for lower states of the perfect supercell, in the DFT code (256 atoms): 295 s on 32 vCPUs (AMD EPYC).", "r²SCAN relaxation and search for lower states, in the DFT code, 3 runs (256 atoms): 1,043 to 2,049 s each on 32 vCPUs (AMD EPYC).", "HSEsol relaxation and search for lower states of the perfect supercell, in the DFT code (256 atoms): 139 s on one H200.", "HSEsol relaxation and search for lower states, in the DFT code, 3 runs (256 atoms): 179 to 451 s each on one H200."]}